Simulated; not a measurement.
{"series": "Ordered monolayers: R = octadecyl; bare Nb(110); 4.34 molecules per nm²", "what_changes": "the head", "about": "These values are gathered from the members' own records, and the series may have further members that aren't given here. A pair of members is compared in the methods that have both. The methods disagree on it if two put it in opposite orders, each by more than any stated margin, and it's otherwise too close to tell if one is within that margin. Signs are counted likewise. A percentage is null where the mean size is within the margin. Agreement between methods doesn't show that they're right.", "quantities": [{"quantity": "the energy of the equation, per molecule, in eV", "methods_and_checks": ["Plane-wave PAW DFT in VASP 6.6.1, at 0 K with no vibrations. rev-vdW-DF2 relaxed the structures, and r²SCAN+rVV10, optB88-vdW and BEEF-vdW are single points on those. These calculations missed our marks against measured monolayers, as their changes of work function are off by 69 to 87%, mostly too negative, and their energies are unchecked. A second, harder search of 55 random layers found a packing over 0.1 eV lower for 3 of them, by up to 0.3 eV (16%). It moved their changes of work function, which depend strongly on the packing, by about 0.14 eV (12%) on average, and by up to 1.6 eV."], "members": [{"member": "R–COOH → RCOO* + ½ H₂", "note": "A carboxylate has bent over, and binds through its carbon too, with two single C–O bonds. Its dipole is unlike the upright form's.", "rev-vdW-DF2": -4.57, "r²SCAN+rVV10": -4.84, "optB88-vdW": -5.21, "BEEF-vdW": -3.88}, {"member": "R–NH₂ → RNH₂*", "rev-vdW-DF2": -2.25, "r²SCAN+rVV10": -2.31, "optB88-vdW": -2.88, "BEEF-vdW": -1.71}, {"member": "R–PO(OH)₂ → RPO₃H* + ½ H₂", "rev-vdW-DF2": -4.48, "r²SCAN+rVV10": -4.74, "optB88-vdW": -5.21, "BEEF-vdW": -3.7}, {"member": "R–SH → RS* + ½ H₂", "rev-vdW-DF2": -4.19, "r²SCAN+rVV10": -4.42, "optB88-vdW": -4.72, "BEEF-vdW": -3.73}], "agreement": {"margin": 0.1, "all methods": {"on_each_member's_sign": {"agree": 4, "disagree": 0}, "on_each_pair's_order": {"agree": 4, "disagree": 0, "too_close_to_tell": 2}}, "r²SCAN+rVV10 against rev-vdW-DF2": {"on_each_member's_sign": {"agree": 4, "disagree": 0}, "on_each_pair's_order": {"agree": 5, "disagree": 0, "too_close_to_tell": 1}, "mean_difference": -0.205, "mean_absolute_difference_as_percent_of_the_mean_size": 5.3, "mean_absolute_difference_in_changes_between_members_as_percent_of_their_mean_size": 9.1}, "optB88-vdW against rev-vdW-DF2": {"on_each_member's_sign": {"agree": 4, "disagree": 0}, "on_each_pair's_order": {"agree": 5, "disagree": 0, "too_close_to_tell": 1}, "mean_difference": -0.632, "mean_absolute_difference_as_percent_of_the_mean_size": 16.3, "mean_absolute_difference_in_changes_between_members_as_percent_of_their_mean_size": 8.4}, "BEEF-vdW against rev-vdW-DF2": {"on_each_member's_sign": {"agree": 4, "disagree": 0}, "on_each_pair's_order": {"agree": 4, "disagree": 0, "too_close_to_tell": 2}, "mean_difference": 0.618, "mean_absolute_difference_as_percent_of_the_mean_size": 15.9, "mean_absolute_difference_in_changes_between_members_as_percent_of_their_mean_size": 15.3}}}, {"quantity": "the change of work function, in eV", "methods_and_checks": ["Plane-wave PAW DFT in VASP 6.6.1, at 0 K with no vibrations. rev-vdW-DF2 relaxed the structures, and r²SCAN+rVV10, optB88-vdW and BEEF-vdW are single points on those. These calculations missed our marks against measured monolayers, as their changes of work function are off by 69 to 87%, mostly too negative, and their energies are unchecked. A second, harder search of 55 random layers found a packing over 0.1 eV lower for 3 of them, by up to 0.3 eV (16%). It moved their changes of work function, which depend strongly on the packing, by about 0.14 eV (12%) on average, and by up to 1.6 eV."], "members": [{"member": "R–COOH → RCOO* + ½ H₂", "note": "A carboxylate has bent over, and binds through its carbon too, with two single C–O bonds. Its dipole is unlike the upright form's.", "rev-vdW-DF2": -1.24, "r²SCAN+rVV10": -1.37, "optB88-vdW": -1.16, "BEEF-vdW": -1.08}, {"member": "R–NH₂ → RNH₂*", "rev-vdW-DF2": -2.63, "r²SCAN+rVV10": -2.8, "optB88-vdW": -2.63, "BEEF-vdW": -2.6}, {"member": "R–PO(OH)₂ → RPO₃H* + ½ H₂", "rev-vdW-DF2": -2.31, "r²SCAN+rVV10": -2.49, "optB88-vdW": -2.29, "BEEF-vdW": -2.21}, {"member": "R–SH → RS* + ½ H₂", "rev-vdW-DF2": -2.13, "r²SCAN+rVV10": -2.28, "optB88-vdW": -2.1, "BEEF-vdW": -2.01}], "agreement": {"margin": 0.3, "all methods": {"on_each_member's_sign": {"agree": 4, "disagree": 0}, "on_each_pair's_order": {"agree": 5, "disagree": 0, "too_close_to_tell": 1}}, "r²SCAN+rVV10 against rev-vdW-DF2": {"on_each_member's_sign": {"agree": 4, "disagree": 0}, "on_each_pair's_order": {"agree": 5, "disagree": 0, "too_close_to_tell": 1}, "mean_difference": -0.158, "mean_absolute_difference_as_percent_of_the_mean_size": 7.6, "mean_absolute_difference_in_changes_between_members_as_percent_of_their_mean_size": 3.9}, "optB88-vdW against rev-vdW-DF2": {"on_each_member's_sign": {"agree": 4, "disagree": 0}, "on_each_pair's_order": {"agree": 5, "disagree": 0, "too_close_to_tell": 1}, "mean_difference": 0.0325, "mean_absolute_difference_as_percent_of_the_mean_size": 1.6, "mean_absolute_difference_in_changes_between_members_as_percent_of_their_mean_size": 5.7}, "BEEF-vdW against rev-vdW-DF2": {"on_each_member's_sign": {"agree": 4, "disagree": 0}, "on_each_pair's_order": {"agree": 5, "disagree": 0, "too_close_to_tell": 1}, "mean_difference": 0.102, "mean_absolute_difference_as_percent_of_the_mean_size": 4.9, "mean_absolute_difference_in_changes_between_members_as_percent_of_their_mean_size": 9.4}}}]}